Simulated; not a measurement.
{"film": "amorphous InGaZnO₄ of low density (5.53 g/cm³)", "defect": "one added F", "series": "Added F atoms in amorphous InGaZnO₄ of low density (5.53 g/cm³), from site to site", "method": "Plane-wave PAW DFT in our DFT code, at the one k-point (¼, ¼, ¼) and at the film's own fixed lattice. r²SCAN found the structures, with the middle of a smooth cutoff at 330 eV in the searches and then at 540 eV. HSE06, DD-PBE0 and HISS are single points at those structures, at 510 eV. DD-PBE0 has 1/ε∞ = 0.292 of exact exchange, by the film's calculated ε∞, and HISS is a double range-separated hybrid. An even number of electrons was relaxed without spin, and then tested for a lower magnetic state in r²SCAN, but not in the hybrids. \"HSE06, relaxed\" is no single point, but has each structure converged again in HSE06. At each charge DFT relaxed starting structures about the site. Where a first round of those gave a form of the wanted sort, with an even number of electrons, a learned potential proposed more. The lowest form of that sort was taken, which needn't be the lowest in the cell. Where hops were searched, it then settled, step by step, into any lower minimum that it reaches with its charge kept, either over less than 0.2 eV or, if that minimum is no hop away, by a way no higher than its lowest hop. The film wasn't annealed about it. Only the ion F⁻ was searched, between the film's atoms or in the place of an O that it pushes out. The first starts lay within about 3.5 Å of the chosen O, and were followed wherever they relaxed to. A hop moves the defect by over 1.5 Å, or changes which anions are bonded to each other. It keeps its charge all the way, and in r²SCAN has a barrier back of at least 0.15 eV. Ways on which the charge leaves for a band weren't aimed at, and don't count. A move of under 2.5 Å counts only if the ion both loses a metal and gains one. Changing places with an O was hardly searched. A hop may only cross the void that it's in, and leaving that can take several times as much, so the lowest doesn't show how mobile it is. A hop's barrier is r²SCAN's highest saddle over the start, with no zero-point energy or correction for images. Where it has several, those within 0.1 eV of that one were tested too, and some lower ones, as where its prefactor is large. Its rate adds the waiting time over any of them that lengthens the wait by a quarter or more in some method. An untested one may still be the slowest. A rate is along that one way, and counts no time in any minimum but the start. A hop's end may fall further. A single hop may be undone, so these aren't the activation energies of diffusion. Climbing-image nudged elastic bands (NEBs) ran towards the likeliest neighbouring minima. A saddle was sought at each hump, and any that converged was relaxed down both sides, until saddles, or NEBs with no hump, joined the two ends, or a few rounds had run. The lowest hops found are given, with each sort of end in turn. Rates are from harmonic transition-state theory with quantum modes and no thermal expansion, times Skodje and Truhlar's tunnelling factor for a parabolic barrier. A prefactor is one saddle's rate divided by exp(−barrier/kT), so it includes the zero-point energy, which the barrier leaves out. Every method's rate has r²SCAN's prefactor, in which any other mode within 15 cm⁻¹ of zero counts as 15. The modes are the whole cell's, at the lower cutoff. Structures and charges are r²SCAN's. A way that was still unjoined after a few rounds of NEBs was dropped, unless those put it under every joined hop, in which case more were run. In, Ga and Zn count as bonded to O, F or N within 2.65, 2.35 and 2.5 Å, and to Cl within 0.35 more. Two anions are bonded within 2.1 Å, or 2.3 with Cl. A metal's count of O leaves out an added O₂. Its bond to O is broken or made if it passes that length by 0.15 Å on both sides.", "film's_making": "The film is modelled by 8 cubic, periodic and stoichiometric cells of 168 atoms, with no surface and no hydrogen of their own. A learned potential cooled each from a melt, at 10 K/ps from 1,900 to 700 K, in a swollen box that it then released, which left it less dense, with wider voids. r²SCAN relaxed the cells to zero pressure, though a cube keeps a shear stress of about 1 GPa, and aged them: it put a vacancy (neutral, and +2) or a proton at each O, or a hydride beside each metal atom, relaxed, undid that and relaxed again, and kept any form that was over 0.04 eV lower with no O–O or metal–metal bond. A wider search can still find lower ones. A sputtered or ALD film isn't made so, and its structure may differ.", "known_errors": "At 14 sites of seven such defects in two compositions, r²SCAN's search was repeated with about twice the starts and paths. Two, of F and Cl in an O's place, found lower starts and hadn't ended. Of the others' 14 lowest barriers, eight stayed within 0.05 eV, and six fell, by 3 to 23%, so a lower hop is often missed. Converged again in cells four times as large, in r²SCAN at the lower cutoff, 13 barriers moved by 0.06 eV (root mean square; 4% of their mean), and one of them by about 20%. Another, which moves 26 atoms, didn't converge there. At the same structures, 94 r²SCAN barriers, none of them O₂'s, differed in VASP by 0.05 eV (root mean square; 4% of their mean), and the oxide ion's by 9%. Against the RPA at the same structures, 131 barriers of F, Cl, N₂ and the oxide ion differed by 8% in r²SCAN, 4% in HSE06, 5% in DD-PBE0 and 14% in HISS (root mean squares, over their mean of 1.3 eV). These defects' prefactors weren't tested, and nor was the harmonic approximation.", "lab_check": "We know of no measured barrier or rate that is surely this defect's, so these values are unchecked.", "cell": {"atoms": "In24 Ga24 Zn24 O96", "side_Å": 13.14, "film's_density_g/cm³": 5.53}, "site": "cell 7, site 152, an O that was chosen at random, apart from its cell's others", "charges": [{"charge": "−1", "start": {"it_is": "a fluoride ion", "its_anions": [{"atom": "F", "its_metals_(and_how_many_O_each_has)": "Ga at 2.03 Å (5 O), Zn at 2.27 Å (4 O), In at 2.58 Å (5 O)", "Bader_charge_e": -0.81}]}, "search": "42 relaxations at neighbouring places, 46 NEBs and 59 saddles, some of which may be the same", "hops": [{"hop": "F moves to another place", "its_move_Å": 3.27, "its_metals": {"kept": "none", "lost": "InGaZn", "gained": "InZn2"}, "saddles_on_the_way": 3, "film's_change": {"furthest_move": "F by 3.27 Å", "move_over_0.5_Å": "1 F, 10 O, 2 Zn, 2 Ga and 1 In", "bonds_broken": "1 In–O, 3 Ga–O and 2 Zn–O", "bonds_made": "3 In–O and 2 Zn–O"}, "saddle": {"its_unstable_mode_moves_most": "F", "its_anions": [{"atom": "F", "its_metals_(and_how_many_O_each_has)": "In at 2.16 Å (5 O), In at 2.42 Å (5 O)", "Bader_charge_e": -0.8}], "atoms_within_3.5_Å_of_the_moving_F_xyz": "F 0.00 0.00 0.00; In -0.05 -1.95 0.95; In 2.29 0.47 -0.60; O 1.69 -1.82 -0.34; O -0.93 2.11 -1.28; O -1.59 -0.72 2.13; Zn 0.68 -1.67 -2.14; Zn -1.66 0.71 -2.32; O 1.68 -0.06 -2.60; Ga 0.20 3.20 -0.31; O 1.99 2.58 -0.63; Ga -3.14 -0.28 1.29; O 3.21 0.31 1.24", "imaginary_wavenumber_cm⁻¹": 105}, "end": {"it_is": "a fluoride ion", "its_anions": [{"atom": "F", "its_metals_(and_how_many_O_each_has)": "Zn at 2.08 Å (4 O), In at 2.19 Å (5 O), Zn at 2.25 Å (4 O)", "Bader_charge_e": -0.8}]}, "end_over_the_start_eV": {"r²SCAN": -0.4, "HSE06": -0.47, "DD-PBE0": -0.48, "HISS": -0.58, "HSE06, relaxed": -0.46}, "barrier_eV": {"r²SCAN": 0.41, "HSE06": 0.35, "DD-PBE0": 0.35, "HISS": 0.31, "HSE06, relaxed": 0.36}, "barrier's_range_across_methods": {"eV": 0.11, "percent_of_their_mean": 30}, "zero-point_change_eV": 0.0, "rates": {"100 °C": {"prefactor_THz": 19.0, "log10_of_the_rate_per_second": {"r²SCAN": 7.7, "HSE06": 8.6, "DD-PBE0": 8.5, "HISS": 9.1, "HSE06, relaxed": 8.4}, "range_in_decades": 1.4}, "250 °C": {"prefactor_THz": 21.0, "log10_of_the_rate_per_second": {"r²SCAN": 9.3, "HSE06": 10.0, "DD-PBE0": 9.9, "HISS": 10.4, "HSE06, relaxed": 9.8}, "range_in_decades": 1.0}, "400 °C": {"prefactor_THz": 22.0, "log10_of_the_rate_per_second": {"r²SCAN": 10.2, "HSE06": 10.7, "DD-PBE0": 10.7, "HISS": 11.1, "HSE06, relaxed": 10.6}, "range_in_decades": 0.8}}, "notes": ["Much of the cell rearranges on the way, so its barrier and prefactor may depend strongly on the cell's size."]}, {"hop": "F moves to another place", "its_move_Å": 4.17, "its_metals": {"kept": "none", "lost": "InGaZn", "gained": "Zn2"}, "saddles_on_the_way": 2, "film's_change": {"furthest_move": "F by 4.17 Å", "move_over_0.5_Å": "1 F, 1 O, 2 Zn and 1 Ga", "bonds_broken": "1 Ga–O and 1 Zn–O", "bonds_made": "1 In–O and 2 Zn–O"}, "saddle": {"its_unstable_mode_moves_most": "F", "its_anions": [{"atom": "F", "its_metals_(and_how_many_O_each_has)": "Zn at 2.09 Å (4 O), Zn at 2.13 Å (4 O)", "Bader_charge_e": -0.82}], "atoms_within_3.5_Å_of_the_moving_F_xyz": "F 0.00 0.00 0.00; Zn -0.93 -1.23 1.40; Zn 1.89 0.93 -0.32; O 1.69 -0.76 -1.66; Zn -1.00 2.19 0.74; O -1.73 0.70 1.70; O 0.94 2.53 0.51; In 1.12 -2.55 -0.70; O -0.77 -2.78 0.15; In 0.15 -0.33 -3.00; O 2.30 -1.95 0.98; O 0.14 -1.13 3.09; O -0.33 1.71 -2.96", "imaginary_wavenumber_cm⁻¹": 50}, "end": {"it_is": "a fluoride ion", "its_anions": [{"atom": "F", "its_metals_(and_how_many_O_each_has)": "Zn at 1.94 Å (3 O), Zn at 1.96 Å (4 O)", "Bader_charge_e": -0.79}]}, "end_over_the_start_eV": {"r²SCAN": 0.66, "HSE06": 0.53, "DD-PBE0": 0.49, "HISS": 0.39}, "barrier_eV": {"r²SCAN": 1.05, "HSE06": 0.96, "DD-PBE0": 0.96, "HISS": 0.97, "HSE06, relaxed": 0.97}, "barrier's_range_across_methods": {"eV": 0.09, "percent_of_their_mean": 9}, "zero-point_change_eV": -0.01, "rates": {"100 °C": {"prefactor_THz": 47.0, "log10_of_the_rate_per_second": {"r²SCAN": -0.5, "HSE06": 0.6, "DD-PBE0": 0.8, "HISS": 0.5, "HSE06, relaxed": 0.5}, "range_in_decades": 1.3}, "250 °C": {"prefactor_THz": 50.0, "log10_of_the_rate_per_second": {"r²SCAN": 3.6, "HSE06": 4.4, "DD-PBE0": 4.5, "HISS": 4.3, "HSE06, relaxed": 4.3}, "range_in_decades": 0.9}, "400 °C": {"prefactor_THz": 51.0, "log10_of_the_rate_per_second": {"r²SCAN": 5.9, "HSE06": 6.5, "DD-PBE0": 6.6, "HISS": 6.4, "HSE06, relaxed": 6.4}, "range_in_decades": 0.7}}, "notes": ["At the end, relaxing in HSE06 led to another structure, with a move of 0.6 Å, so that has no value."]}], "barriers_of_the_other_hops_that_were_found,_in_r²SCAN_at_the_lower_cutoff_eV": [1.38, 1.4, 1.77, 2.43, 2.74], "notes": ["While its hops were searched, it settled 0.06 eV under the first search's lowest form, in r²SCAN, and they start from there.", "r²SCAN's search also met a minimum 0.40 eV under the start, with the defect 3.3 Å away and 16 of the atoms moved by over 0.5 Å. That may be a gain of the film's own."]}], "note_on_the_runs": "A run of rough relaxations has up to four, with the time of all and the steps of the longest.", "run_times": ["rough r²SCAN relaxations of a search, in our DFT code, 12 runs (169 atoms): 219 to 1,370 s each on 4 vCPUs (AMD EPYC, Intel Xeon).", "rough r²SCAN bands, with their saddles and descents, in our DFT code, 46 runs (169 atoms): 243 to 4,574 s each on 4 vCPUs (AMD EPYC, AMD EPYC 9755, Intel Xeon).", "r²SCAN saddle search and single point, in our DFT code, 2 runs (169 atoms): 320 to 342 s each on 8 vCPUs (AMD EPYC 9755).", "single points in HSE06, DD-PBE0, HISS, with the search for lower states, in our DFT code, 4 runs (169 atoms): 40 to 44 s each on one H100.", "HSE06 saddle search and single point, in our DFT code, 2 runs (169 atoms): 29 to 32 s each on one H100.", "r²SCAN relaxation and single point, in our DFT code, 2 runs (169 atoms): 237 to 268 s each on 8 vCPUs (AMD EPYC 9755).", "HSE06 relaxation and single point, in our DFT code, 2 runs (169 atoms): 26 to 33 s each on one H100.", "the whole cell's rough r²SCAN force constants, by finite differences, in our DFT code, 3 runs (169 atoms): 213 to 239 s each on one H100."]}